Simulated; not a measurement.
{"series": "Paramagnetic pairs with an interstitial Be in wurtzite GaN, at the charge +1", "what_changes": "its partner (a small v is a vacancy)", "about": "These values are gathered from the members' own records, and the series may have further members that aren't given here. A pair of members is compared in the methods that have both. The methods disagree on it if two put it in opposite orders, each by more than any stated margin, and it's otherwise too close to tell if one is within that margin. Signs are counted likewise. A percentage is null where the mean size is within the margin. Agreement between methods doesn't show that they're right.", "quantities": [{"quantity": "the principal hyperfine coupling of ⁶⁹Ga, for the shell and along the axis where it's largest in HSE06, in MHz", "methods_and_checks": ["These are calculated by DFT in VASP, in HSE06, a dielectric-dependent PBE0, r²SCAN and PBEsol, all at HSE06's static structure, with no spin–orbit coupling. Even in the hybrids, a small isotropic part can be off by tens of per cent or more for that reason, as each record's tests on radicals show. Each cell has one k-point. For the same spin density a coupling goes as 1/S. Against measured couplings, HSE06's median error in size was 7% for nuclei other than transition-metal guests' own, which passed our check, and 39% for those, which missed it: d³ and d⁵ ions were too small, and the d⁷ and d⁸ ions of Co, Ni and Cu too large."], "members": [{"member": "As_N, S = 1/2", "note": "never the lowest charge", "HSE06": 155.0, "DD-PBE0": 159.0, "r²SCAN": 175.0, "PBEsol": 150.0}, {"member": "B_Ga, S = 1/2", "note": "never the lowest charge", "HSE06": 332.0, "DD-PBE0": 347.0, "r²SCAN": 390.0, "PBEsol": 396.0}, {"member": "Fe_Ga, S = 2", "HSE06": 14.6, "DD-PBE0": 15.7, "r²SCAN": 18.0, "PBEsol": 21.1}, {"member": "Li_Ga, S = 1/2", "HSE06": -104.0, "DD-PBE0": -100.0, "r²SCAN": -103.0, "PBEsol": -68.4}, {"member": "Mn_Ga, S = 5/2", "HSE06": 14.5, "DD-PBE0": 15.6, "r²SCAN": 17.7, "PBEsol": 20.2}, {"member": "P_N, S = 1/2", "note": "never the lowest charge", "HSE06": 193.0, "DD-PBE0": 197.0, "r²SCAN": 215.0, "PBEsol": 185.0}], "agreement": {"margin": 1.0, "all methods": {"on_each_member's_sign": {"agree": 6, "disagree": 0}, "on_each_pair's_order": {"agree": 14, "disagree": 0, "too_close_to_tell": 1}}, "DD-PBE0 against HSE06": {"on_each_member's_sign": {"agree": 6, "disagree": 0}, "on_each_pair's_order": {"agree": 14, "disagree": 0, "too_close_to_tell": 1}, "mean_difference": 4.87, "mean_absolute_difference_as_percent_of_the_mean_size": 3.6, "mean_absolute_difference_in_changes_between_members_as_percent_of_their_mean_size": 2.7}, "r²SCAN against HSE06": {"on_each_member's_sign": {"agree": 6, "disagree": 0}, "on_each_pair's_order": {"agree": 14, "disagree": 0, "too_close_to_tell": 1}, "mean_difference": 17.9, "mean_absolute_difference_as_percent_of_the_mean_size": 13.2, "mean_absolute_difference_in_changes_between_members_as_percent_of_their_mean_size": 12.5}, "PBEsol against HSE06": {"on_each_member's_sign": {"agree": 6, "disagree": 0}, "on_each_pair's_order": {"agree": 14, "disagree": 0, "too_close_to_tell": 1}, "mean_difference": 16.5, "mean_absolute_difference_as_percent_of_the_mean_size": 15.3, "mean_absolute_difference_in_changes_between_members_as_percent_of_their_mean_size": 16.9}}}, {"quantity": "the principal hyperfine coupling of ¹⁴N, for the shell and along the axis where it's largest in HSE06, in MHz", "methods_and_checks": ["These are calculated by DFT in VASP, in HSE06, a dielectric-dependent PBE0, r²SCAN and PBEsol, all at HSE06's static structure, with no spin–orbit coupling. Even in the hybrids, a small isotropic part can be off by tens of per cent or more for that reason, as each record's tests on radicals show. Each cell has one k-point. For the same spin density a coupling goes as 1/S. Against measured couplings, HSE06's median error in size was 7% for nuclei other than transition-metal guests' own, which passed our check, and 39% for those, which missed it: d³ and d⁵ ions were too small, and the d⁷ and d⁸ ions of Co, Ni and Cu too large."], "members": [{"member": "As_N, S = 1/2", "note": "never the lowest charge", "HSE06": 59.1, "DD-PBE0": 59.3, "r²SCAN": 61.1, "PBEsol": 53.3}, {"member": "B_Ga, S = 1/2", "note": "never the lowest charge", "HSE06": 22.2, "DD-PBE0": 22.1, "r²SCAN": 26.0, "PBEsol": 21.7}, {"member": "Fe_Ga, S = 2", "HSE06": 5.55, "DD-PBE0": 5.72, "r²SCAN": 6.78, "PBEsol": 6.2}, {"member": "Li_Ga, S = 1/2", "note": "In PBEsol this coupling differs between the one k-point and a mesh by 11% of the larger.", "HSE06": 96.3, "DD-PBE0": 89.8, "r²SCAN": 102.0, "PBEsol": 50.9}, {"member": "Mn_Ga, S = 5/2", "HSE06": 3.74, "DD-PBE0": 3.88, "r²SCAN": 5.0, "PBEsol": 4.32}, {"member": "P_N, S = 1/2", "note": "never the lowest charge", "HSE06": 52.6, "DD-PBE0": 53.0, "r²SCAN": 55.1, "PBEsol": 49.1}], "agreement": {"margin": 1.0, "all methods": {"on_each_member's_sign": {"agree": 6, "disagree": 0}, "on_each_pair's_order": {"agree": 14, "disagree": 1}}, "DD-PBE0 against HSE06": {"on_each_member's_sign": {"agree": 6, "disagree": 0}, "on_each_pair's_order": {"agree": 15, "disagree": 0}, "mean_difference": -0.948, "mean_absolute_difference_as_percent_of_the_mean_size": 3.1, "mean_absolute_difference_in_changes_between_members_as_percent_of_their_mean_size": 5.4}, "r²SCAN against HSE06": {"on_each_member's_sign": {"agree": 6, "disagree": 0}, "on_each_pair's_order": {"agree": 15, "disagree": 0}, "mean_difference": 2.75, "mean_absolute_difference_as_percent_of_the_mean_size": 6.9, "mean_absolute_difference_in_changes_between_members_as_percent_of_their_mean_size": 4.7}, "PBEsol against HSE06": {"on_each_member's_sign": {"agree": 6, "disagree": 0}, "on_each_pair's_order": {"agree": 14, "disagree": 1}, "mean_difference": -8.99, "mean_absolute_difference_as_percent_of_the_mean_size": 23.6, "mean_absolute_difference_in_changes_between_members_as_percent_of_their_mean_size": 38.6}}}]}